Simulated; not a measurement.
{"material": "R-3c Ga₂O₃(01-12) on Fm-3m ZrO₂(110)", "family": "junctions of semiconductors and insulators", "design": {"substrate": "ZrO2 Fm-3m", "film": "Ga2O3 R-3c", "fit": 1}, "method": "One abrupt interface between two stoichiometric slabs in vacuum, at 0 K, with the film strained to the substrate. Indices are on the axes of each space group's standard setting. Each crystal was relaxed beforehand in r²SCAN+rVV10 in VASP. The learned potential PET-MAD ranked its faces and endings, and with D3 chose the arrangement, and but for magnetic metals and some other magnets set the film's thinning and inner displacements and each slab's far face, which DFT holds as they are. r²SCAN+rVV10 in our DFT code (PAW, 480 eV, dipole correction) relaxed up to 6 Å on each side of the interface, and the same atoms of each slab alone, for up to three pairs of endings. The values are those of the pair with the highest work of separation less the cost of its two cuts, which is the potential's less what the bare slabs gain in DFT. Band edges are those of the unstrained bulk crystals in HSE06, plus any spin–orbit shift from r²SCAN in VASP, lined up by the atoms' potentials in each slab's middle, and followed to the interface along any field there.", "check_against_measurements": {"summary": "The valence offsets were compared with published measurements on 103 pairs, whatever face was measured, and the conduction offsets on 40, many of them derived from measured gaps. They were 0.91 and 0.93 eV off (root mean square). Half of the valence offsets were within 0.38 eV, but 19 missed by over 1 eV, and the worst by 3.9 eV. Sorted afterwards, those with a face that is said to be made neutral by a partly filled plane, or with a warning of a field, did no better than predicting no change, and those with a gap of over 6 eV were about 1.2 eV off. The work and the dipole are unchecked. About a fifth of the library was added after this comparison: most of its magnets, ordered alloys and semimetals, every crystal of over 24 atoms, and those with Pr, Nd or a noble gas.", "properties": {"valence offset": {"bar": "missed, with a mean error in a change of 0.92 eV, against a bar of 0.35 and 1.76 for predicting no change", "least_change_taken_as_resolved": "0.95 eV"}, "conduction offset": {"bar": "missed, with a mean error in a change of 0.70 eV, against a bar of 0.35 and 1.42 for predicting no change", "least_change_taken_as_resolved": "0.95 eV"}}}, "known_limit": "Our DFT code often warns that a k-mesh, which is shifted off Γ, lacks the crystal's symmetry. For 107 bulk crystals with that warning, the HSE06 gaps were within 0.1 eV of VASP's. Its effect on the slabs is untested.", "warnings": ["Nothing tests how far the two crystals would react in time, or whether this interface could be grown. Other faces, endings or oxygen contents can give very different values."], "substrate": {"formula": "ZrO2", "space_group": "Fm-3m", "lattice_lengths_A": [5.081, 5.081, 5.081], "face": "(110)", "cells_in_the_ending": 1, "outer_planes_before_relaxing": "ZrO₂, ZrO₂ at 1.8 Å", "on_the_relaxed_bare_face": "each element's outermost atom lies at a depth of 0.0 Å for O and 0.3 Å for Zr", "hse06_gap_eV": 5.0, "r2scan_rvv10_gap_without_spin_orbit_coupling_eV": 3.89, "spin_orbit_coupling_included": true, "bare_ionisation_energy_eV": 6.54, "bare_electron_affinity_eV": 1.54}, "film": {"formula": "Ga2O3", "space_group": "R-3c", "lattice_lengths_A": [4.985, 4.985, 13.421], "face": "(01-12)", "cells_in_the_ending": 1, "outer_planes_before_relaxing": "O₂, Ga₂ at 0.3 Å, O₂ at 1.1 Å, Ga₂ at 1.9 Å", "on_the_relaxed_bare_face": "each element's outermost atom lies at a depth of 0.0 Å for O and 0.4 Å for Ga", "note": "The lattice lengths are the unstrained crystal's, and the bare levels the strained film's.", "hse06_gap_eV": 4.63, "r2scan_rvv10_gap_without_spin_orbit_coupling_eV": 3.53, "spin_orbit_coupling_included": true, "bare_ionisation_energy_eV": 8.17, "bare_electron_affinity_eV": 3.54}, "fit": "2 cells of Ga₂O₃(01-12) on 3 of ZrO₂(110), with [2-1-10] along [001], in 54.8 Å² and 199 atoms; the film is strained by +1.9% and +1.3% in the plane and −1.5% along its normal", "values": {"valence_offset_eV": -0.66, "conduction_offset_eV": -1.02, "work_of_separation_J_per_m2": 2.02, "shortest_distance_across_A": 1.88, "interface_dipole_eV": 0.98, "alignment": "staggered (type II), with the lower conduction edge in Ga₂O₃ and the higher valence edge in ZrO₂"}, "standard_errors": {}, "definitions": {"valence_offset_eV": "The film's valence edge less the substrate's.", "conduction_offset_eV": "The film's conduction edge less the substrate's.", "work_of_separation_J_per_m2": "The energy to part the interface into two relaxed slabs, with the film still strained.", "shortest_distance_across_A": "The shortest distance between an atom of the substrate and one of the film.", "interface_dipole_eV": "How far joining raises the film's levels against the substrate's, from where a common vacuum level puts them."}, "search": ["the learned potential PET-MAD, with D3's dispersion, relaxed 32 placings, and has a work of separation of 2.04 J/m² for this one", "ZrO₂ ends, before relaxing and in one cell of its face, in ZrO₂, ZrO₂ at 1.8 Å", "Ga₂O₃ ends, before relaxing and in one cell of its face, in O₂, Ga₂ at 0.3 Å, O₂ at 1.1 Å, Ga₂ at 1.9 Å"], "other_endings": [], "bonding": "shortest distance across 1.88 Å (Ga–O, the film's atom first); contacts within 1.17 times their covalent radii and 0.7 Å of both atoms' shortest: Ga–O 5.5 per nm² at 1.88–1.91 Å, O–Zr 7.3 per nm² at 2.11–2.79 Å", "structure": {"cell_A": [[0.0, 5.081, 0.0], [-10.778, 0.0, 0.0], [0.0, 0.0, 50.4]], "symbols": "Zr O O Zr O O Zr O O Zr O O Zr O O Zr O O Zr O O Zr O O Zr O O Zr O O Zr O O Zr O O Zr O O Zr O O Zr O O Zr O O Zr O O Zr O O Zr O O Zr O O Zr O O Zr O O Zr O O Zr O O Zr O O Zr O O Zr O O Zr O O Zr O O Zr O O Zr O O Zr O O Zr O O O O Ga Ga O O Ga Ga O O O O Ga Ga O O Ga Ga O O O O Ga Ga O O Ga Ga O O O O Ga Ga O O Ga Ga O O O O Ga Ga O O Ga Ga O O O O Ga Ga O O Ga Ga O O O O Ga Ga O O Ga Ga O O O O Ga Ga O O Ga Ga O O O O Ga Ga O O Ga Ga O O O O Ga Ga O O Ga Ga O O", "substrate_atoms": 99, "positions_from_the_learned_potential_A": [[-7.18, 5.08, 7.24], [-5.39, 1.23, 6.97], [-5.39, 3.86, 6.97], [-5.39, 2.54, 8.63], [-7.18, 3.8, 8.81], [-7.18, 1.27, 8.81], [-7.19, 0.0, 10.68], [-5.39, 1.27, 10.6], [-5.39, 3.82, 10.6], [-5.39, 2.54, 12.39], [-7.19, 3.81, 12.39], [-7.19, 1.27, 12.39], [-7.19, 0.0, 14.19], [-5.39, 1.27, 14.19], [-5.39, 3.81, 14.19], [-5.39, 2.54, 15.98], [-7.19, 3.81, 15.98], [-7.19, 1.27, 15.98], [-7.19, 0.0, 17.78], [-5.39, 1.27, 17.78], [-5.39, 3.81, 17.78], [-5.39, 2.54, 19.58], [-7.19, 3.81, 19.58], [-7.19, 1.27, 19.58], [-7.19, 0.02, 21.35], [-5.21, 1.36, 21.39], [-5.5, 3.86, 21.42], [-5.42, 2.66, 23.32], [-7.33, 3.74, 23.22], [-7.01, 1.21, 23.05], [-7.23, 5.05, 24.86], [-6.17, 1.71, 25.33], [-5.27, 4.18, 24.76], [-3.59, 5.08, 7.24], [-1.8, 1.23, 6.97], [-1.8, 3.86, 6.97], [-1.79, 2.54, 8.63], [-3.59, 3.8, 8.81], [-3.59, 1.27, 8.81], [-3.59, 0.0, 10.68], [-1.8, 1.27, 10.6], [-1.8, 3.82, 10.6], [-1.8, 2.54, 12.39], [-3.59, 3.81, 12.39], [-3.59, 1.27, 12.39], [-3.59, 0.0, 14.19], [-1.8, 1.27, 14.19], [-1.8, 3.81, 14.19], [-1.8, 2.54, 15.98], [-3.59, 3.81, 15.98], [-3.59, 1.27, 15.98], [-3.59, 0.0, 17.78], [-1.8, 1.27, 17.78], [-1.8, 3.81, 17.78], [-1.8, 2.54, 19.58], [-3.59, 3.81, 19.58], [-3.59, 1.27, 19.58], [-3.63, 0.0, 21.32], [-1.94, 1.3, 21.39], [-1.7, 3.81, 21.38], [-1.79, 2.65, 23.16], [-3.58, 3.88, 23.02], [-3.62, 1.46, 23.62], [-3.42, 0.03, 25.0], [-1.55, 1.35, 25.44], [-1.79, 3.96, 24.73], [-10.78, 5.08, 7.24], [-8.98, 1.23, 6.97], [-8.98, 3.86, 6.97], [-8.98, 2.54, 8.63], [-10.78, 3.8, 8.81], [-10.78, 1.27, 8.81], [-0.0, 0.0, 10.68], [-8.98, 1.27, 10.6], [-8.98, 3.82, 10.6], [-8.98, 2.54, 12.39], [0.0, 3.81, 12.39], [0.0, 1.27, 12.39], [0.0, 0.0, 14.19], [-8.98, 1.27, 14.19], [-8.98, 3.81, 14.19], [-8.98, 2.54, 15.98], [0.0, 3.81, 15.98], [0.0, 1.27, 15.98], [0.0, 0.0, 17.78], [-8.98, 1.27, 17.78], [-8.98, 3.81, 17.78], [-8.98, 2.54, 19.58], [0.0, 3.81, 19.58], [0.0, 1.27, 19.58], [-10.76, 0.0, 21.36], [-9.03, 1.4, 21.43], [-8.96, 3.96, 21.27], [-8.98, 2.49, 23.24], [-10.63, 3.77, 23.17], [-0.2, 1.22, 23.16], [-10.74, 0.02, 24.89], [-8.97, 1.1, 24.65], [-9.07, 3.7, 25.28], [-1.79, 4.63, 43.43], [-4.48, 0.6, 43.43], [-2.69, 1.15, 43.0], [-10.77, 4.09, 43.0], [-3.94, 2.92, 42.47], [-1.25, 2.31, 42.47], [-2.41, 3.83, 41.68], [-5.11, 1.4, 41.68], [-3.15, 0.54, 41.23], [-0.46, 4.7, 41.23], [-4.95, 2.13, 39.9], [-2.25, 3.1, 39.9], [-0.3, 3.89, 39.52], [-3.0, 1.34, 39.52], [-1.52, 0.35, 38.79], [-4.22, 4.88, 38.79], [-0.05, 1.35, 38.05], [-2.74, 3.88, 38.05], [-0.8, 3.12, 37.71], [-3.5, 2.12, 37.71], [-2.58, 4.66, 36.3], [-5.27, 0.58, 36.3], [-3.33, 1.34, 35.95], [-0.63, 3.89, 35.95], [-4.55, 2.89, 35.21], [-1.85, 2.34, 35.21], [-3.07, 3.89, 34.47], [-0.37, 1.34, 34.47], [-3.82, 0.58, 34.13], [-1.13, 4.66, 34.13], [-0.21, 2.12, 32.72], [-2.9, 3.12, 32.72], [-0.96, 3.88, 32.38], [-3.66, 1.35, 32.38], [-2.17, 0.35, 31.68], [-4.9, 4.89, 31.67], [-0.69, 1.34, 30.92], [-3.43, 3.86, 30.99], [-1.43, 3.1, 30.54], [-4.18, 2.12, 30.58], [-3.35, 4.66, 29.34], [-0.53, 0.57, 29.21], [-4.05, 1.26, 28.87], [-1.11, 3.86, 28.84], [-5.26, 2.88, 28.0], [-2.62, 2.25, 28.12], [-3.65, 3.85, 27.69], [-1.19, 1.25, 27.33], [-4.33, 0.4, 26.93], [-1.9, 4.53, 27.25], [-7.18, 4.63, 43.43], [-9.87, 0.6, 43.43], [-8.08, 1.15, 43.0], [-5.38, 4.09, 43.0], [-9.33, 2.92, 42.47], [-6.64, 2.31, 42.47], [-7.8, 3.83, 41.68], [-10.5, 1.4, 41.68], [-8.54, 0.54, 41.23], [-5.85, 4.7, 41.23], [-10.34, 2.13, 39.9], [-7.64, 3.1, 39.9], [-5.69, 3.89, 39.52], [-8.39, 1.34, 39.52], [-6.91, 0.35, 38.79], [-9.61, 4.88, 38.79], [-5.43, 1.35, 38.05], [-8.13, 3.88, 38.05], [-6.19, 3.12, 37.71], [-8.89, 2.12, 37.71], [-7.97, 4.66, 36.3], [-10.66, 0.58, 36.3], [-8.72, 1.34, 35.95], [-6.02, 3.89, 35.95], [-9.93, 2.89, 35.21], [-7.24, 2.34, 35.21], [-8.46, 3.89, 34.47], [-5.76, 1.34, 34.47], [-9.21, 0.58, 34.13], [-6.52, 4.66, 34.13], [-5.6, 2.12, 32.72], [-8.29, 3.12, 32.72], [-6.35, 3.88, 32.38], [-9.05, 1.35, 32.38], [-7.58, 0.35, 31.62], [-10.25, 4.87, 31.64], [-6.12, 1.37, 30.89], [-8.78, 3.87, 30.87], [-6.86, 3.14, 30.5], [-9.53, 2.11, 30.51], [-8.65, 4.63, 29.09], [-5.94, 0.61, 29.11], [-9.43, 1.29, 28.71], [-6.75, 3.96, 28.74], [-10.62, 2.76, 27.93], [-7.95, 2.35, 27.89], [-9.1, 3.8, 27.19], [-6.32, 1.45, 27.19], [-10.15, 0.36, 26.95], [-7.21, 4.79, 26.95]], "relaxed_positions_A": [[-7.18, 5.08, 7.24], [-5.39, 1.23, 6.97], [-5.39, 3.86, 6.97], [-5.39, 2.54, 8.63], [-7.18, 3.8, 8.81], [-7.18, 1.27, 8.81], [-7.19, 0.0, 10.68], [-5.39, 1.27, 10.6], [-5.39, 3.82, 10.6], [-5.39, 2.54, 12.39], [-7.19, 3.81, 12.39], [-7.19, 1.27, 12.39], [-7.19, 0.0, 14.19], [-5.39, 1.27, 14.19], [-5.39, 3.81, 14.19], [-5.39, 2.54, 15.98], [-7.19, 3.81, 15.98], [-7.19, 1.27, 15.98], [-7.19, 0.0, 17.78], [-5.39, 1.27, 17.78], [-5.39, 3.81, 17.78], [-5.39, 2.54, 19.58], [-7.19, 3.81, 19.58], [-7.19, 1.27, 19.58], [-7.2, 0.02, 21.36], [-5.21, 1.37, 21.4], [-5.49, 3.87, 21.42], [-5.42, 2.66, 23.31], [-7.33, 3.75, 23.22], [-7.01, 1.22, 23.06], [-7.23, 5.04, 24.86], [-6.17, 1.7, 25.35], [-5.27, 4.18, 24.76], [-3.59, 5.08, 7.24], [-1.8, 1.23, 6.97], [-1.8, 3.86, 6.97], [-1.79, 2.54, 8.63], [-3.59, 3.8, 8.81], [-3.59, 1.27, 8.81], [-3.59, 0.0, 10.68], [-1.8, 1.27, 10.6], [-1.8, 3.82, 10.6], [-1.8, 2.54, 12.39], [-3.59, 3.81, 12.39], [-3.59, 1.27, 12.39], [-3.59, 0.0, 14.19], [-1.8, 1.27, 14.19], [-1.8, 3.81, 14.19], [-1.8, 2.54, 15.98], [-3.59, 3.81, 15.98], [-3.59, 1.27, 15.98], [-3.59, 0.0, 17.78], [-1.8, 1.27, 17.78], [-1.8, 3.81, 17.78], [-1.8, 2.54, 19.58], [-3.59, 3.81, 19.58], [-3.59, 1.27, 19.58], [-3.63, 0.0, 21.32], [-1.94, 1.31, 21.39], [-1.7, 3.83, 21.38], [-1.79, 2.67, 23.16], [-3.57, 3.88, 23.03], [-3.61, 1.46, 23.63], [-3.43, 0.04, 25.01], [-1.53, 1.35, 25.46], [-1.79, 3.97, 24.74], [-10.78, 5.08, 7.24], [-8.98, 1.23, 6.97], [-8.98, 3.86, 6.97], [-8.98, 2.54, 8.63], [-10.78, 3.8, 8.81], [-10.78, 1.27, 8.81], [-0.0, 0.0, 10.68], [-8.98, 1.27, 10.6], [-8.98, 3.82, 10.6], [-8.98, 2.54, 12.39], [0.0, 3.81, 12.39], [0.0, 1.27, 12.39], [0.0, 0.0, 14.19], [-8.98, 1.27, 14.19], [-8.98, 3.81, 14.19], [-8.98, 2.54, 15.98], [0.0, 3.81, 15.98], [0.0, 1.27, 15.98], [0.0, 0.0, 17.78], [-8.98, 1.27, 17.78], [-8.98, 3.81, 17.78], [-8.98, 2.54, 19.58], [0.0, 3.81, 19.58], [0.0, 1.27, 19.58], [-10.75, 0.01, 21.36], [-9.02, 1.39, 21.44], [-8.97, 3.95, 21.28], [-8.99, 2.48, 23.25], [-10.63, 3.78, 23.16], [-0.2, 1.23, 23.17], [-10.74, 0.02, 24.89], [-8.97, 1.09, 24.66], [-9.08, 3.68, 25.28], [-1.79, 4.62, 43.43], [-4.49, 0.6, 43.43], [-2.69, 1.14, 43.0], [-10.78, 4.08, 43.0], [-3.95, 2.91, 42.47], [-1.25, 2.3, 42.47], [-2.42, 3.82, 41.68], [-5.11, 1.4, 41.68], [-3.16, 0.53, 41.23], [-0.46, 4.69, 41.23], [-4.95, 2.12, 39.9], [-2.25, 3.09, 39.9], [-0.31, 3.88, 39.52], [-3.0, 1.34, 39.52], [-1.53, 0.34, 38.79], [-4.22, 4.88, 38.79], [-0.05, 1.35, 38.05], [-2.74, 3.88, 38.05], [-0.81, 3.11, 37.71], [-3.5, 2.11, 37.71], [-2.58, 4.65, 36.3], [-5.27, 0.57, 36.3], [-3.33, 1.33, 35.96], [-0.64, 3.88, 35.95], [-4.55, 2.88, 35.21], [-1.86, 2.34, 35.21], [-3.07, 3.89, 34.47], [-0.38, 1.34, 34.47], [-3.83, 0.57, 34.13], [-1.13, 4.65, 34.13], [-0.22, 2.11, 32.72], [-2.91, 3.11, 32.72], [-0.97, 3.87, 32.38], [-3.66, 1.34, 32.38], [-2.17, 0.34, 31.69], [-4.9, 4.88, 31.68], [-0.69, 1.33, 30.92], [-3.43, 3.86, 30.99], [-1.44, 3.1, 30.55], [-4.19, 2.11, 30.59], [-3.35, 4.66, 29.35], [-0.53, 0.56, 29.21], [-4.05, 1.26, 28.87], [-1.11, 3.85, 28.85], [-5.25, 2.88, 28.01], [-2.62, 2.24, 28.13], [-3.64, 3.84, 27.7], [-1.19, 1.24, 27.34], [-4.33, 0.39, 26.94], [-1.9, 4.52, 27.26], [-7.18, 4.62, 43.43], [-9.88, 0.6, 43.43], [-8.08, 1.14, 43.0], [-5.39, 4.08, 43.0], [-9.34, 2.91, 42.47], [-6.64, 2.3, 42.47], [-7.81, 3.82, 41.68], [-10.5, 1.4, 41.68], [-8.54, 0.53, 41.23], [-5.85, 4.69, 41.23], [-10.34, 2.12, 39.9], [-7.64, 3.09, 39.9], [-5.7, 3.88, 39.52], [-8.39, 1.34, 39.52], [-6.92, 0.34, 38.79], [-9.61, 4.88, 38.79], [-5.44, 1.35, 38.05], [-8.13, 3.88, 38.05], [-6.19, 3.11, 37.71], [-8.89, 2.11, 37.71], [-7.97, 4.65, 36.3], [-10.66, 0.57, 36.3], [-8.72, 1.33, 35.96], [-6.03, 3.88, 35.95], [-9.94, 2.88, 35.21], [-7.25, 2.34, 35.21], [-8.46, 3.89, 34.47], [-5.77, 1.34, 34.47], [-9.22, 0.57, 34.13], [-6.52, 4.65, 34.13], [-5.6, 2.11, 32.72], [-8.3, 3.11, 32.72], [-6.36, 3.87, 32.38], [-9.05, 1.34, 32.38], [-7.58, 0.34, 31.63], [-10.25, 4.86, 31.65], [-6.12, 1.36, 30.89], [-8.79, 3.86, 30.87], [-6.86, 3.13, 30.51], [-9.53, 2.1, 30.51], [-8.65, 4.62, 29.1], [-5.94, 0.61, 29.12], [-9.43, 1.28, 28.71], [-6.75, 3.96, 28.74], [-10.61, 2.75, 27.94], [-7.95, 2.34, 27.9], [-9.1, 3.79, 27.18], [-6.32, 1.45, 27.2], [-10.13, 0.36, 26.96], [-7.21, 4.78, 26.95]], "largest_force_eV_per_A": 0.024}, "run_times": ["structure search with the learned potential PET-MAD and D3 (199 atoms): 719 s on 16 vCPUs (AMD EPYC).", "r²SCAN+rVV10 potentials and edges of a bulk crystal in our DFT code, 2 runs (3 to 10 atoms): 3 to 5 s each on 16 vCPUs (AMD EPYC).", "HSE06 band edges of a bulk crystal in our DFT code, 2 runs (3 to 10 atoms): 7 s each on 16 vCPUs (AMD EPYC, Intel Xeon).", "r²SCAN+rVV10 relaxation of a slab in our DFT code, 3 runs (99 to 199 atoms): 68 to 464 s each on 16 vCPUs (AMD EPYC).", "r²SCAN+rVV10 single point of a slab in our DFT code, 3 runs (99 to 199 atoms): 32 to 189 s each on 16 vCPUs (AMD EPYC, Intel Xeon)."]}